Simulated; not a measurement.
{"series": "Wet etching by HF with H₃O⁺, with 3 further water molecules: MH₂(OH)–M′H₃", "what_changes": "the elements M and M′", "about": "These values are gathered from the members' own records, and the series may have further members that aren't given here. A pair of members is compared in the methods that have both. The methods disagree on it if two put it in opposite orders, each by more than any stated margin, and it's otherwise too close to tell if one is within that margin. Signs are counted likewise. A percentage is null where the mean size is within the margin. Agreement between methods doesn't show that they're right.", "quantities": [{"quantity": "the free-energy barrier at 25 °C, in kJ/mol, as the largest rise from the separate reactants, their complex or an intermediate", "methods_and_checks": ["Each cluster is a free molecule, whose name gives the bond that breaks after a dash, or as atoms 1 and 2 of its SMILES, and one step's rate isn't a film's etch rate. The functionals' values are def2-TZVPD single points by PySCF 2.15.1, in SMD water unless another continuum is named, on B3LYP-D4's structures, which a learned potential proposed, and with B3LYP-D4's vibrations. Any CCSD(T) is Psi4 1.11's DLPNO, with MP2's correction to the basis limit and ωB97M-V's solvation. The separate reactants are the cluster alone, and the etchant with its waters, each at 1 mol/L but for water, which is pure. Every method's barrier is along the path whose top is the lowest found by ωB97M-V, though it may start from a minimum beside that path, and every method's highest free energy is on that same path, which needn't be the lowest by the other methods. These calculations missed their check against measurements. ωB97M-V's barriers are 13 kJ/mol (17%) off on average for molecules in water, and order 49 of 53 clearly different pairs rightly, but its differences are about as far off as the measured ones are large. Against films' etch rates it's 27 kJ/mol (30%) off for Si, Ge and their compounds, and 44 (54%) too low for metals' oxides. It orders only 24 of 35 clear pairs of films rightly, and wrongly makes nitride faster than silica in dilute HF, and Ge slower than Si in H₂O₂.", "The etchant's parts start together, and the cost of bringing them together from a dilute bath is left out."], "members": [{"member": "SiH₂(OH)–SiH₃", "note": "Associative. Its zero leaves out the coming together of HF and H₃O⁺ from a dilute bath, whose free energy is +21 kJ/mol by ωB97M-V at 1 mol/L, from three waters round each.", "ωB97M-V": 105.4, "PBE0-D3(BJ)": 106.1, "r²SCAN-D4": 102.4, "LC-ωPBE-D3(BJ)": 119.7, "CCSD(T)": 115.2, "ωB97M-V in C-PCM": 121.3}, {"member": "SiH₂(OH)–GeH₃", "note": "Associative. Its zero leaves out the coming together of HF and H₃O⁺ from a dilute bath, whose free energy is +21 kJ/mol by ωB97M-V at 1 mol/L, from three waters round each.", "ωB97M-V": 83.8, "PBE0-D3(BJ)": 89.6, "r²SCAN-D4": 84.8, "LC-ωPBE-D3(BJ)": 103.6, "ωB97M-V in C-PCM": 103.8}, {"member": "GeH₂(OH)–SiH₃", "note": "Direct. Its zero leaves out the coming together of HF and H₃O⁺ from a dilute bath, whose free energy is +21 kJ/mol by ωB97M-V at 1 mol/L, from three waters round each.", "ωB97M-V": 170.1, "PBE0-D3(BJ)": 165.8, "r²SCAN-D4": 159.8, "LC-ωPBE-D3(BJ)": 181.1}, {"member": "GeH₂(OH)–GeH₃", "note": "Direct. Its zero leaves out the coming together of HF and H₃O⁺ from a dilute bath, whose free energy is +21 kJ/mol by ωB97M-V at 1 mol/L, from three waters round each.", "ωB97M-V": 153.9, "PBE0-D3(BJ)": 155.5, "r²SCAN-D4": 148.8, "LC-ωPBE-D3(BJ)": 169.5, "ωB97M-V in C-PCM": 177.8}]}, {"quantity": "the path's highest free energy above the separate reactants at 25 °C, in kJ/mol", "methods_and_checks": ["Each cluster is a free molecule, whose name gives the bond that breaks after a dash, or as atoms 1 and 2 of its SMILES, and one step's rate isn't a film's etch rate. The functionals' values are def2-TZVPD single points by PySCF 2.15.1, in SMD water unless another continuum is named, on B3LYP-D4's structures, which a learned potential proposed, and with B3LYP-D4's vibrations. Any CCSD(T) is Psi4 1.11's DLPNO, with MP2's correction to the basis limit and ωB97M-V's solvation. The separate reactants are the cluster alone, and the etchant with its waters, each at 1 mol/L but for water, which is pure. Every method's barrier is along the path whose top is the lowest found by ωB97M-V, though it may start from a minimum beside that path, and every method's highest free energy is on that same path, which needn't be the lowest by the other methods. These calculations missed their check against measurements. ωB97M-V's barriers are 13 kJ/mol (17%) off on average for molecules in water, and order 49 of 53 clearly different pairs rightly, but its differences are about as far off as the measured ones are large. Against films' etch rates it's 27 kJ/mol (30%) off for Si, Ge and their compounds, and 44 (54%) too low for metals' oxides. It orders only 24 of 35 clear pairs of films rightly, and wrongly makes nitride faster than silica in dilute HF, and Ge slower than Si in H₂O₂.", "The etchant's parts start together, and the cost of bringing them together from a dilute bath is left out."], "members": [{"member": "SiH₂(OH)–SiH₃", "ωB97M-V": 105.4, "PBE0-D3(BJ)": 106.1, "r²SCAN-D4": 102.4, "LC-ωPBE-D3(BJ)": 119.7, "CCSD(T)": 115.2, "ωB97M-V in C-PCM": 121.3}, {"member": "SiH₂(OH)–GeH₃", "ωB97M-V": 83.8, "PBE0-D3(BJ)": 89.6, "r²SCAN-D4": 84.8, "LC-ωPBE-D3(BJ)": 103.6, "ωB97M-V in C-PCM": 103.8}, {"member": "GeH₂(OH)–SiH₃", "ωB97M-V": 170.1, "PBE0-D3(BJ)": 165.8, "r²SCAN-D4": 159.8, "LC-ωPBE-D3(BJ)": 181.1}, {"member": "GeH₂(OH)–GeH₃", "ωB97M-V": 153.9, "PBE0-D3(BJ)": 155.5, "r²SCAN-D4": 148.8, "LC-ωPBE-D3(BJ)": 169.5, "ωB97M-V in C-PCM": 177.8}]}]}